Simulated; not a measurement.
{"property": "how strain changes a point defect's energies", "host": "α-quartz", "formula": "SiO2", "defect": "F on a site of O paired with Ge on a site of Si", "symbol": "F_O–Ge_Si", "method": "Plane-wave PAW DFT, in a supercell of 144 sites with one k-point away from Γ, Gaussian smearing of 0.01 eV and no symmetry, at 0 K and without vibrations, dispersion or spin–orbit coupling. Each charge starts from its own lowest site, structure and spin, which a search of many sites, rebonded shapes and random moves had found in r²SCAN and HSE06, without strain and with an older build. HSE06 relaxed the atoms to 0.005 eV/Å without strain, and to 0.01 at each strain of the series. DD-r²SCAN and r²SCAN each moved the atoms again, without strain. Each method has its own lattice and elastic constants, and its cutoff's middle is 510 eV in HSE06, 570 eV in DD-r²SCAN and 570 eV in r²SCAN. DD-r²SCAN is a dielectric-dependent global hybrid on r²SCAN, whose 41.7% of exact exchange is the inverse of r²SCAN's optical permittivity. G₀W₀ gives only the slope of the host's gap, on r²SCAN's orbitals and lattice and among 4×4×2 k-points, and warned that its gap or screening isn't converged. Each relaxed cell was searched for lower electronic states, with an open shell's net spin held. A strained one starts from the unstrained structure and magnetic order, so another form may come lower under strain. Dipoles come from the stress less the perfect supercell's, averaged over the defect's own symmetry. Charged formation energies have Kumagai and Oba's correction, with r²SCAN's static permittivity and its slope in the strain. Their dipoles take the band edge's own slope, in place of the program's estimated offset.", "known_error": "Against measurements, and as a share of their mean size, HSE06 missed the volumes of 12 dopants in Si, Ge, GaAs and diamond by 20% on average, the pressure shifts of 16 levels in Si, Ge, GaAs and InP by 19%, and the traceless dipoles of 6 defects in Si and diamond by 26%, with every clear sign right. Most of those levels' shifts are largely the band's own. No other host was checked, and so no oxide or nitride.", "definitions": "Strain and stress are positive in tension. The conventional cell's a lies along x and its b in the plane of x and y, and tensors are listed as xx, yy, zz, yz, xz and xy. The elastic dipole is minus the formation energy's slope in the strain, with the atoms' chemical potentials fixed. The relaxation volume is that energy's slope in the pressure, where 1 Å³ is 6.24 meV/GPa. It's the crystal's change of volume at a fixed number of sites. An atom's listed neighbours are only its nearest, and may leave out bonds that are over about a tenth longer. A charged defect's values depend on where its electrons go, and have the Fermi level tied to the valence band's top unless they name the conduction band. Where a strain splits either edge, dipoles and slopes take its mean, while the series takes the highest valence state and the lowest conduction one. Under biaxial strain the crystal is a film on the named plane with a free face, and under uniaxial stress a bar along the named direction with free sides, both by linear elasticity. Slopes are for the printed orientation under each equivalent plane or direction. The series takes at each sign the one that lowers the energy most, as if the defect could turn. Each charge is oriented and turned by itself, so the difference of two charges' printed slopes needn't be a level's. The values hold only for the printed form and its copies under the host's symmetry. Any form on an unlike site or along an unlike bond wasn't strained, though it can lie close in energy and have slopes of the other sign.", "notes": ["In this host relaxation volumes, and the slopes that follow from them, can depend on the supercell's size. In r²SCAN a larger supercell changed 5 of 14 tested states' relaxation volumes in this host by 12 to 26%.", "A charged state's volume from the pressure series' energies is rough in this host. A level that involves a strongly relaxed state can depend on the cell. ", "All the methods share a supercell and k-point that needn't have the host's symmetry. Where an unpaired electron has nearly equal orbitals to choose from, that can pick one or turn the dipole."], "host_crystal": {"space_group": "P3_221", "a_b_c_Å": {"HSE06": [4.982, 4.982, 5.467], "DD-r²SCAN": [4.904, 4.904, 5.392], "r²SCAN": [4.919, 4.919, 5.416]}, "volume_per_atom_Å3": {"HSE06": 13.06, "DD-r²SCAN": 12.48, "r²SCAN": 12.61}, "bulk_modulus_GPa": {"HSE06": 32, "DD-r²SCAN": 36, "r²SCAN": 38}, "elastic_constants_in_HSE06_GPa": {"C11": 87, "C12": -3, "C13": 7, "C14": 20, "C24": -20, "C33": 94, "C44": 55, "C56": 20, "C66": 45}, "band_gap_eV": {"HSE06": 7.7, "DD-r²SCAN": 10.63, "r²SCAN": 6.61}, "gap_under_pressure_meV_per_GPa": {"HSE06": 105.0, "DD-r²SCAN": 129.0, "r²SCAN": 93.1, "G₀W₀": 77.2}, "dipole_to_add_per_unit_charge_for_the_conduction_band_in_HSE06_eV": [3.5, 3.5, 3.0, 0.0, 0.0, 0.0]}, "states": [{"charge": 1, "net_spin_μB": 0, "structure_in_HSE06": {"point_group_within_0.1_Å": "1", "in_words": "One F has 1 Si at 1.70 Å and 1 Ge at 1.95 Å, and lies on a site of O, which in the perfect crystal has 2 neighbours at a mean 1.61 Å. One Ge has 3 O at 1.68 to 1.69 Å and 1 F at 1.95 Å, and lies 0.26 Å from a site of Si, which in the perfect crystal has 4 neighbours at a mean 1.61 Å.", "nearest_atoms_Å": ["Ge 0.62 -0.33 0.69", "F -0.67 0.28 -0.63", "O 1.97 -0.58 -0.27", "O 0.53 0.98 1.75", "Si -2.17 -0.03 -1.37", "O -0.16 -1.75 1.13"]}, "Bader_charges_and_volumes_in_HSE06": "F -0.84 e and 15.1 Å³; Ge +2.63 e and 7.9 Å³; the perfect host's O -1.68 e and 18.2 Å³; the perfect host's Si +3.35 e and 2.7 Å³", "elastic_dipole_eV": {"HSE06": [-0.6, -0.6, 0.1, -0.1, -0.8, 0.6], "DD-r²SCAN": [-0.8, -0.4, 0.3, -0.1, -1.2, 0.7], "r²SCAN": [-0.7, -0.4, 0.5, 0.1, -1.2, 0.7]}, "relaxation_volume_Å3": {"HSE06": -2.1, "DD-r²SCAN": -1.5, "r²SCAN": -1.0}, "relaxation_volume_with_the_Fermi_level_at_the_conduction_band_Å3": {"HSE06": 14.7, "DD-r²SCAN": 19.2, "r²SCAN": 13.9}, "slopes_of_the_formation_energy": {"meV_per_%_of_biaxial_strain": {"(0 0 1)": {"HSE06": 12, "DD-r²SCAN": 12, "r²SCAN": 12}}, "meV_per_%_of_strain_under_uniaxial_stress": {"[1 0 0]": {"HSE06": 5, "DD-r²SCAN": 7, "r²SCAN": 7}, "[1 1 0]": {"HSE06": -2, "DD-r²SCAN": -6, "r²SCAN": -7}, "[0 1 0]": {"HSE06": 14, "DD-r²SCAN": 16, "r²SCAN": 15}}}}, {"charge": 0, "net_spin_μB": 1, "structure_in_HSE06": {"point_group_within_0.04_Å": "1", "in_words": "One F has 1 Si at 1.57 Å, and lies 0.33 Å from a site of O, which in the perfect crystal has 2 neighbours at a mean 1.61 Å. One Ge lies between the sites, with 3 O at 1.75 to 1.77 Å. A site of Si, which in the perfect crystal has 4 neighbours at a mean 1.61 Å, is empty, with 3 O at 1.59 to 1.76 Å and 1 F at 1.88 Å from its middle. The host's other largest moves are O by 0.43 Å and O by 0.35 Å. The largest moments, in μB, are 0.52 on Ge, 0.11 on O, 0.10 on O and 0.10 on O.", "nearest_atoms_Å": ["Ge 0.87 -0.62 0.82", "F -1.07 0.65 -0.99", "Si -2.43 0.20 -1.63", "O 0.40 0.99 1.38", "O 1.43 -0.54 -0.83", "O -0.63 -1.56 0.79"]}, "Bader_charges_and_volumes_in_HSE06": "F -0.87 e and 16.4 Å³; Ge +1.96 e and 13.6 Å³", "elastic_dipole_eV": {"HSE06": [5.0, 3.3, 5.1, -1.5, 1.5, -0.2], "DD-r²SCAN": [5.3, 3.6, 5.3, -1.8, 1.6, -0.4], "r²SCAN": [5.1, 3.5, 5.2, -1.5, 1.4, -0.3]}, "relaxation_volume_Å3": {"HSE06": 22.3, "DD-r²SCAN": 20.9, "r²SCAN": 19.1}, "slopes_of_the_formation_energy": {"meV_per_%_of_biaxial_strain": {"(0 0 1)": {"HSE06": -76, "DD-r²SCAN": -80, "r²SCAN": -74}}, "meV_per_%_of_strain_under_uniaxial_stress": {"[1 0 0]": {"HSE06": -51, "DD-r²SCAN": -52, "r²SCAN": -46}, "[1 1 0]": {"HSE06": -23, "DD-r²SCAN": -16, "r²SCAN": -16}, "[0 1 0]": {"HSE06": -36, "DD-r²SCAN": -36, "r²SCAN": -30}}}}, {"charge": -1, "net_spin_μB": 0, "structure_in_HSE06": {"point_group_within_0.1_Å": "1", "in_words": "One Ge has 3 O at 1.79 to 1.81 Å and 1 Si at 2.54 Å, and lies 0.37 Å from a site of Si, which in the perfect crystal has 4 neighbours at a mean 1.61 Å. One F lies between the sites, with 1 Si at 1.67 Å. A site of O, which in the perfect crystal has 2 neighbours at a mean 1.61 Å, is empty, with 1 Ge at 1.27 Å and 1 Si at 1.37 Å from its middle. The host's other largest moves are Si by 0.32 Å.", "nearest_atoms_Å": ["Ge 1.09 0.67 0.32", "F -1.33 -0.39 -0.29", "Si -0.06 -1.10 -1.10", "O 2.28 1.60 -0.64", "O 0.16 1.99 1.13", "O 2.14 0.23 1.71"]}, "Bader_charges_and_volumes_in_HSE06": "Ge +1.53 e and 14.7 Å³; F -0.91 e and 13.5 Å³", "elastic_dipole_eV": {"HSE06": [-1.3, 3.2, 0.6, -2.3, 0.0, 0.6], "DD-r²SCAN": [-1.1, 3.9, 0.5, -2.9, -0.1, 0.6], "r²SCAN": [-0.4, 3.9, 0.8, -2.9, 0.1, 0.8]}, "relaxation_volume_Å3": {"HSE06": 4.2, "DD-r²SCAN": 5.2, "r²SCAN": 6.2}, "relaxation_volume_with_the_Fermi_level_at_the_conduction_band_Å3": {"HSE06": -12.6, "DD-r²SCAN": -15.5, "r²SCAN": -8.7}, "slopes_of_the_formation_energy": {"meV_per_%_of_biaxial_strain": {"(0 0 1)": {"HSE06": -18, "DD-r²SCAN": -27, "r²SCAN": -32}}, "meV_per_%_of_strain_under_uniaxial_stress": {"[1 0 0]": {"HSE06": 7, "DD-r²SCAN": 5, "r²SCAN": 2}, "[1 1 0]": {"HSE06": -22, "DD-r²SCAN": -27, "r²SCAN": -29}, "[0 1 0]": {"HSE06": -11, "DD-r²SCAN": -14, "r²SCAN": -13}}}}], "levels": [{"transition": "(+1/0)", "above_the_valence_band_eV": {"HSE06": 3.98, "DD-r²SCAN": 5.9, "r²SCAN": 3.16}, "growth_of_its_distance_from_the_valence_band_meV_per_GPa": {"HSE06": 152, "DD-r²SCAN": 140, "r²SCAN": 126}, "growth_of_its_distance_from_the_conduction_band_meV_per_GPa": {"HSE06": -47, "DD-r²SCAN": -11, "r²SCAN": -33}}, {"transition": "(0/-1)", "notes": ["These charges' lowest forms are different centres, on unlike sites, along unlike axes or with their parts exchanged. So this level and its shifts hold only if the defect can move from one to the other."], "above_the_valence_band_eV": {"HSE06": 4.78, "DD-r²SCAN": 6.55, "r²SCAN": 3.83}, "growth_of_its_distance_from_the_valence_band_meV_per_GPa": {"HSE06": -113, "DD-r²SCAN": -98, "r²SCAN": -81}, "growth_of_its_distance_from_the_conduction_band_meV_per_GPa": {"HSE06": 218, "DD-r²SCAN": 227, "r²SCAN": 174}}], "agreement_of_the_methods": "Each of the defect's volumes and slopes has 3 methods. Of the 18 that aren't close to zero, they agree on every sign, and their range is a median 25% of the largest size. They agree on the order of the charges' volumes.", "series_in_HSE06": {"hydrostatic_pressure": {"volume_change_%": [-1.5, 0.0, 1.5], "pressure_GPa": [0.52, 0.0, -0.45], "band_gap_eV": [7.754, 7.702, 7.649], "charge_+1": {"change_in_formation_energy_meV": [-5, 0, 10], "the_same_at_the_conduction_band_meV": [47, 0, -44], "mean_distance_from_F_to_its_1_nearest_Si_Å": [1.695, 1.697, 1.699], "mean_distance_from_Ge_to_its_3_nearest_O_Å": [1.683, 1.683, 1.683]}, "charge_0": {"change_in_formation_energy_meV": [68, 0, -68], "mean_distance_from_F_to_its_1_nearest_Si_Å": [1.569, 1.569, 1.57], "mean_distance_from_Ge_to_its_3_nearest_O_Å": [1.762, 1.762, 1.763]}, "charge_-1": {"change_in_formation_energy_meV": [16, 0, -14], "mean_distance_from_Ge_to_its_3_nearest_O_Å": [1.795, 1.797, 1.799], "mean_distance_from_F_to_its_1_nearest_Si_Å": [1.669, 1.667, 1.665]}, "(+1/0)_above_the_valence_band_eV": [4.053, 3.98, 3.903], "(0/-1)_between_different_centres_above_the_valence_band_eV": [4.724, 4.776, 4.829]}, "biaxial_strain_on_(0 0 1)": {"strain_%": [-2.0, -1.0, 0.0, 1.0, 2.0], "stress_GPa": [-1.82, -0.88, 0.0, 0.78, 1.53], "volume_change_per_unit_strain": 1.85, "band_gap_eV": [7.834, 7.768, 7.702, 7.633, 7.55], "rise_of_the_valence_top_beyond_its_mean_slope_meV": [-1, -1, 0, 4, 21], "charge_+1": {"change_in_formation_energy_meV": [-25, -12, 0, 15, 44], "the_same_at_the_conduction_band_meV": [107, 54, 0, -54, -108], "mean_distance_from_F_to_its_1_nearest_Si_Å": [1.692, 1.695, 1.697, 1.7, 1.702], "mean_distance_from_Ge_to_its_3_nearest_O_Å": [1.682, 1.683, 1.683, 1.684, 1.684]}, "charge_0": {"change_in_formation_energy_meV": [147, 75, 0, -80, -167], "mean_distance_from_F_to_its_1_nearest_Si_Å": [1.568, 1.569, 1.569, 1.57, 1.571], "mean_distance_from_Ge_to_its_3_nearest_O_Å": [1.761, 1.762, 1.762, 1.763, 1.764]}, "charge_-1": {"change_in_formation_energy_meV": [51, 23, 0, -19, -42], "mean_distance_from_Ge_to_its_3_nearest_O_Å": [1.794, 1.796, 1.797, 1.799, 1.801], "mean_distance_from_F_to_its_1_nearest_Si_Å": [1.669, 1.668, 1.667, 1.666, 1.663]}, "(+1/0)_above_the_valence_band_eV": [4.152, 4.067, 3.98, 3.885, 3.769], "(0/-1)_between_different_centres_above_the_valence_band_eV": [4.68, 4.723, 4.776, 4.837, 4.901]}, "uniaxial_stress_along_[1 0 0]_unless_another_is_named": {"strain_%": [-1.0, 0.0, 1.0], "stress_GPa": [-0.8, 0.0, 0.8], "volume_change_per_unit_strain": 0.89, "band_gap_eV": [7.733, 7.702, 7.657], "rise_of_the_valence_top_beyond_its_mean_slope_meV": [0, 0, 13], "charge_+1": {"direction": ["[0 1 0]", null, "[1 1 0]"], "change_in_formation_energy_meV": [-15, 0, 10], "the_same_at_the_conduction_band_meV": [16, 0, -35], "mean_distance_from_F_to_its_1_nearest_Si_Å": [1.695, 1.697, 1.696], "mean_distance_from_Ge_to_its_3_nearest_O_Å": [1.683, 1.683, 1.684]}, "charge_0": {"direction": ["[1 1 0]", null, "[1 0 0]"], "change_in_formation_energy_meV": [21, 0, -55], "mean_distance_from_F_to_its_1_nearest_Si_Å": [1.569, 1.569, 1.569], "mean_distance_from_Ge_to_its_3_nearest_O_Å": [1.761, 1.762, 1.763]}, "charge_-1": {"direction": ["[1 0 0]", null, "[1 1 0]"], "change_in_formation_energy_meV": [-4, 0, -35], "mean_distance_from_Ge_to_its_3_nearest_O_Å": [1.797, 1.797, 1.799], "mean_distance_from_F_to_its_1_nearest_Si_Å": [1.667, 1.667, 1.665]}, "(+1/0)_above_the_valence_band_eV": [4.016, 3.98, 3.914], "(0/-1)_between_different_centres_above_the_valence_band_eV": [4.751, 4.776, 4.796]}}, "run_times": ["HSE06 relaxation and search for lower states of the perfect supercell, in the DFT code (144 atoms): 24 s on one H200.", "HSE06 relaxation and search for lower states, in the DFT code, 3 runs (144 atoms): 25 to 30 s each on one H100.", "HSE06 relaxations and searches for lower states under strain of the perfect supercell, in the DFT code, 2 runs (144 atoms): 36 to 37 s each on one H100.", "HSE06 relaxations and searches for lower states under strain of the perfect supercell, in the DFT code, 3 runs (144 atoms): 38 to 68 s each on one H200.", "HSE06 relaxations and searches for lower states under strain, in the DFT code, 3 runs (144 atoms): 140 to 158 s each on one H100.", "DD-r²SCAN relaxation and search for lower states of the perfect supercell, in the DFT code (144 atoms): 47 s on one H200.", "DD-r²SCAN relaxation and search for lower states, in the DFT code, 3 runs (144 atoms): 37 to 47 s each on one H100.", "r²SCAN relaxation and search for lower states of the perfect supercell, in the DFT code (144 atoms): 97 s on 8 vCPUs (AMD EPYC).", "r²SCAN relaxation and search for lower states, in the DFT code, 3 runs (144 atoms): 114 to 286 s each on 8 vCPUs (AMD EPYC 9755)."]}